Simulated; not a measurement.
{"material": "C2/m As₂Te₃(001) on R-3m SnSb₂Te₄(0001)", "family": "junctions of semiconductors and insulators", "design": {"substrate": "SnSb2Te4", "film": "As2Te3", "fit": 1}, "method": "One abrupt interface between two stoichiometric slabs in vacuum, at 0 K, with the film strained to the substrate. Indices are on the axes of each space group's standard setting. Each crystal was relaxed beforehand in r²SCAN+rVV10 in VASP. The learned potential PET-MAD ranked its faces and endings, and with D3 chose the arrangement, and but for magnetic metals and some other magnets set the film's thinning and inner displacements and each slab's far face, which DFT holds as they are. r²SCAN+rVV10 in our DFT code (PAW, 480 eV, dipole correction) relaxed up to 6 Å on each side of the interface, and the same atoms of each slab alone, for up to three pairs of endings. The values are those of the pair with the highest work of separation less the cost of its two cuts, which is the potential's less what the bare slabs gain in DFT. Band edges are those of the unstrained bulk crystals in HSE06, plus any spin–orbit shift from r²SCAN in VASP, lined up by the atoms' potentials in each slab's middle, and followed to the interface along any field there.", "check_against_measurements": {"summary": "The valence offsets were compared with published measurements on 103 pairs, whatever face was measured, and the conduction offsets on 40, many of them derived from measured gaps. They were 0.91 and 0.93 eV off (root mean square). Half of the valence offsets were within 0.38 eV, but 19 missed by over 1 eV, and the worst by 3.9 eV. Sorted afterwards, those with a face that is said to be made neutral by a partly filled plane, or with a warning of a field, did no better than predicting no change, and those with a gap of over 6 eV were about 1.2 eV off. The work and the dipole are unchecked. About a fifth of the library was added after this comparison: most of its magnets, ordered alloys and semimetals, every crystal of over 24 atoms, and those with Pr, Nd or a noble gas.", "properties": {"valence offset": {"bar": "missed, with a mean error in a change of 0.92 eV, against a bar of 0.35 and 1.76 for predicting no change", "least_change_taken_as_resolved": "0.95 eV"}, "conduction offset": {"bar": "missed, with a mean error in a change of 0.70 eV, against a bar of 0.35 and 1.42 for predicting no change", "least_change_taken_as_resolved": "0.95 eV"}}}, "known_limit": "Our DFT code often warns that a k-mesh, which is shifted off Γ, lacks the crystal's symmetry. For 107 bulk crystals with that warning, the HSE06 gaps were within 0.1 eV of VASP's. Its effect on the slabs is untested.", "warnings": ["Spin–orbit coupling may close or invert SnSb₂Te₄'s gap, which these edges don't allow for, so they may be out by a few tenths of an eV.", "Spin–orbit coupling may close or invert As₂Te₃'s gap, which these edges don't allow for, so they may be out by a few tenths of an eV.", "Nothing tests how far the two crystals would react in time, or whether this interface could be grown. Other faces, endings or oxygen contents can give very different values."], "substrate": {"formula": "SnSb2Te4", "space_group": "R-3m", "lattice_lengths_A": [4.333, 4.333, 42.31], "face": "(0001)", "cells_in_the_ending": 1, "outer_planes_before_relaxing": "Te, Sb at 1.7 Å", "on_the_relaxed_bare_face": "each element's outermost atom lies at a depth of 0.0 Å for Te, 1.7 Å for Sb and 5.5 Å for Sn", "hse06_gap_eV": 0.22, "r2scan_rvv10_gap_without_spin_orbit_coupling_eV": 0.43, "spin_orbit_coupling_included": true, "bare_ionisation_energy_eV": 4.78, "bare_electron_affinity_eV": 4.56}, "film": {"formula": "As2Te3", "space_group": "C2/m", "lattice_lengths_A": [14.653, 4.022, 10.022], "face": "(001)", "cells_in_the_ending": 1, "outer_planes_before_relaxing": "As, Te at 1.0 Å, Te at 1.5 Å, As at 3.0 Å", "on_the_relaxed_bare_face": "each element's outermost atom lies at a depth of 0.0 Å for As and 0.8 Å for Te", "note": "The lattice lengths are the unstrained crystal's, and the bare levels the strained film's.", "hse06_gap_eV": 0.67, "r2scan_rvv10_gap_without_spin_orbit_coupling_eV": 0.57, "spin_orbit_coupling_included": true, "bare_ionisation_energy_eV": 4.82, "bare_electron_affinity_eV": 4.15}, "fit": "4 cells of As₂Te₃(001) on 7 of SnSb₂Te₄(0001), with [110] along [10-10], in 113.8 Å² and 218 atoms; the film is strained by −0.2% and −3.3% in the plane and +2.3% along its normal", "values": {"valence_offset_eV": 0.03, "conduction_offset_eV": 0.48, "work_of_separation_J_per_m2": 0.31, "shortest_distance_across_A": 3.35, "interface_dipole_eV": 0.08, "alignment": "between types I and II, as the two valence edges are nearly level"}, "standard_errors": {}, "definitions": {"valence_offset_eV": "The film's valence edge less the substrate's.", "conduction_offset_eV": "The film's conduction edge less the substrate's.", "work_of_separation_J_per_m2": "The energy to part the interface into two relaxed slabs, with the film still strained.", "shortest_distance_across_A": "The shortest distance between an atom of the substrate and one of the film.", "interface_dipole_eV": "How far joining raises the film's levels against the substrate's, from where a common vacuum level puts them."}, "search": ["the learned potential PET-MAD, with D3's dispersion, relaxed 32 placings, and has a work of separation of 0.33 J/m² for this one", "SnSb₂Te₄ ends, before relaxing and in one cell of its face, in Te, Sb at 1.7 Å", "As₂Te₃ ends, before relaxing and in one cell of its face, in As, Te at 1.0 Å, Te at 1.5 Å, As at 3.0 Å"], "other_endings": [], "bonding": "shortest distance across 3.35 Å (As–Te, the film's atom first); contacts within 1.17 times their covalent radii and 0.7 Å of both atoms' shortest: none", "structure": {"cell_A": [[0.0, 7.505, 0.0], [-15.165, -3.752, 0.0], [0.0, 0.0, 71.68]], "symbols": "Te Sb Te Sn Te Sb Te Te Sb Te Sn Te Sb Te Te Sb Te Sn Te Sb Te Te Sb Te Sn Te Sb Te Te Sb Te Sn Te Sb Te Te Sb Te Sn Te Sb Te Te Sb Te Sn Te Sb Te Te Sb Te Sn Te Sb Te Te Sb Te Sn Te Sb Te Te Sb Te Sn Te Sb Te Te Sb Te Sn Te Sb Te Te Sb Te Sn Te Sb Te Te Sb Te Sn Te Sb Te Te Sb Te Sn Te Sb Te As Te Te As Te Te As Te Te As As Te Te As Te Te As Te Te As As Te Te As Te Te As Te Te As As Te Te As Te Te As Te Te As As Te Te As Te Te As Te Te As As Te Te As Te Te As Te Te As As Te Te As Te Te As Te Te As As Te Te As Te Te As Te Te As As Te Te As Te Te As Te Te As As Te Te As Te Te As Te Te As As Te Te As Te Te As Te Te As As Te Te As Te Te As Te Te As", "substrate_atoms": 98, "positions_from_the_learned_potential_A": [[-10.83, 1.25, 7.36], [-12.99, 0.01, 9.03], [-13.0, 2.5, 11.01], [-10.83, 1.25, 12.88], [-13.0, 0.0, 14.76], [-13.0, 2.5, 16.74], [-10.83, 1.25, 18.4], [-13.0, 0.0, 21.47], [-13.0, 2.5, 23.13], [-10.83, 1.25, 25.11], [-13.0, 0.0, 26.99], [-13.0, 2.49, 28.87], [-10.83, 1.19, 30.84], [-10.81, 3.72, 32.44], [-6.5, 1.25, 7.36], [-8.66, 0.01, 9.03], [-8.67, 2.5, 11.01], [-6.5, 1.25, 12.88], [-8.67, 0.0, 14.76], [-8.67, 2.5, 16.74], [-6.5, 1.25, 18.4], [-8.67, 0.0, 21.47], [-8.67, 2.5, 23.13], [-6.5, 1.25, 25.11], [-8.67, 0.0, 26.99], [-8.66, 2.48, 28.86], [-6.52, 1.2, 30.85], [-6.52, 3.73, 32.5], [-8.66, 5.01, 7.36], [-10.83, 3.76, 9.03], [-10.83, -1.25, 11.01], [-8.67, 5.0, 12.88], [-10.83, 3.75, 14.76], [-10.83, -1.25, 16.74], [-8.67, 5.0, 18.4], [-10.83, 3.75, 21.47], [-10.83, -1.25, 23.13], [-8.67, 5.0, 25.11], [-10.83, 3.75, 26.99], [-10.82, -1.25, 28.84], [-8.64, 5.01, 30.83], [-8.68, -0.05, 32.55], [-2.16, 1.25, 7.36], [-4.33, 0.01, 9.03], [-4.33, 2.5, 11.01], [-2.17, 1.25, 12.88], [-4.33, 0.0, 14.76], [-4.33, 2.5, 16.74], [-2.17, 1.25, 18.4], [-4.33, 0.0, 21.47], [-4.33, 2.5, 23.13], [-2.17, 1.25, 25.11], [-4.33, 0.0, 26.99], [-4.35, 2.51, 28.88], [-2.2, 1.27, 30.82], [-2.2, 3.78, 32.53], [-4.33, 5.01, 7.36], [-6.5, 3.76, 9.03], [-6.5, -1.25, 11.01], [-4.33, 5.0, 12.88], [-6.5, 3.75, 14.76], [-6.5, -1.25, 16.74], [-4.33, 5.0, 18.4], [-6.5, 3.75, 21.47], [-6.5, -1.25, 23.13], [-4.33, 5.0, 25.11], [-6.5, 3.75, 26.99], [-6.5, -1.24, 28.86], [-4.31, 5.02, 30.86], [-4.32, 0.04, 32.53], [-13.0, -2.5, 7.36], [-15.16, -3.75, 9.03], [-0.0, 2.5, 11.01], [-13.0, -2.5, 12.88], [-15.17, -3.75, 14.76], [-0.0, 2.5, 16.74], [-13.0, -2.5, 18.4], [-15.17, -3.75, 21.47], [-15.17, -1.25, 23.13], [-13.0, -2.5, 25.11], [0.0, 0.0, 26.99], [-15.16, -1.23, 28.88], [-13.02, -2.48, 30.79], [-13.02, -0.02, 32.52], [-15.16, 1.25, 7.36], [-2.16, 3.76, 9.03], [-2.17, 6.26, 11.01], [-15.17, 1.25, 12.88], [-2.17, 3.75, 14.76], [-2.17, 6.25, 16.74], [-0.0, 5.0, 18.4], [-2.17, 3.75, 21.47], [-2.17, 6.25, 23.13], [-0.0, 5.0, 25.11], [-2.17, 3.75, 26.99], [-2.18, 6.27, 28.88], [-15.16, 1.25, 30.85], [-15.13, -3.69, 32.45], [-5.29, -1.3, 64.32], [-2.1, 2.01, 63.43], [-3.13, 5.61, 62.85], [-3.82, 0.74, 61.44], [-4.44, 3.14, 60.31], [-1.67, 0.21, 59.65], [-2.3, 2.64, 58.53], [-2.97, 5.18, 57.05], [-3.99, 1.3, 56.54], [-4.6, 3.65, 55.52], [-1.72, 0.45, 54.2], [-2.33, 2.8, 53.17], [-3.35, 6.42, 52.67], [-4.02, 1.46, 51.2], [-4.65, 3.89, 50.09], [-1.88, 0.98, 49.42], [-2.51, 3.42, 48.31], [-3.18, 5.96, 46.84], [-4.2, 2.08, 46.33], [-4.81, 4.43, 45.3], [-1.93, 1.22, 43.98], [-2.54, 3.58, 42.96], [-3.56, -0.31, 42.45], [-4.23, 2.23, 40.98], [-4.84, 4.64, 39.84], [-2.08, 1.69, 39.24], [-2.71, 4.08, 38.06], [-3.4, -0.8, 36.74], [-4.4, 2.79, 36.06], [-4.96, 5.18, 35.18], [-9.08, -2.24, 64.32], [-5.9, 1.07, 63.43], [-6.92, 4.67, 62.85], [-7.61, -0.2, 61.44], [-8.23, 2.21, 60.31], [-5.46, -0.72, 59.65], [-6.09, 1.7, 58.53], [-6.76, 4.24, 57.05], [-7.78, 0.36, 56.54], [-8.39, 2.72, 55.52], [-5.52, -0.49, 54.2], [-6.13, 1.86, 53.17], [-7.14, 5.48, 52.67], [-7.81, 0.52, 51.2], [-8.44, 2.96, 50.09], [-5.67, 0.04, 49.42], [-6.3, 2.48, 48.31], [-6.97, 5.02, 46.84], [-7.99, 1.14, 46.33], [-8.6, 3.49, 45.3], [-5.72, 0.29, 43.98], [-6.34, 2.64, 42.96], [-7.35, -1.25, 42.45], [-8.02, 1.29, 40.98], [-8.63, 3.73, 39.86], [-5.88, 0.8, 39.2], [-6.51, 3.2, 38.04], [-7.13, -1.67, 36.62], [-8.22, 1.96, 36.03], [-8.81, 4.34, 35.13], [-12.87, -3.18, 64.32], [-9.69, 0.13, 63.43], [-10.71, 3.74, 62.85], [-11.4, -1.14, 61.44], [-12.02, 1.27, 60.31], [-9.25, -1.66, 59.65], [-9.88, 0.76, 58.53], [-10.56, 3.31, 57.05], [-11.57, -0.58, 56.54], [-12.18, 1.78, 55.52], [-9.31, -1.43, 54.2], [-9.92, 0.92, 53.17], [-10.93, 4.54, 52.67], [-11.6, -0.42, 51.2], [-12.23, 2.02, 50.09], [-9.46, -0.9, 49.42], [-10.09, 1.54, 48.31], [-10.76, 4.08, 46.84], [-11.78, 0.2, 46.33], [-12.39, 2.56, 45.3], [-9.52, -0.65, 43.98], [-10.13, 1.7, 42.96], [-11.14, -2.19, 42.45], [-11.81, 0.36, 40.98], [-12.43, 2.78, 39.87], [-9.67, -0.13, 39.17], [-10.3, 2.29, 38.05], [-10.99, -2.58, 36.63], [-11.97, 1.03, 36.08], [-12.66, 3.39, 35.21], [-1.5, -0.36, 64.32], [-13.48, -0.81, 63.43], [-14.5, 2.8, 62.85], [-0.03, 1.67, 61.44], [-0.65, 4.08, 60.31], [-13.05, -2.6, 59.65], [-13.68, -0.17, 58.53], [-14.35, 2.37, 57.05], [-0.19, 2.24, 56.54], [-0.81, 4.59, 55.52], [-13.1, -2.37, 54.2], [-13.71, -0.01, 53.17], [-14.72, 3.6, 52.67], [-0.23, 2.39, 51.2], [-0.86, 4.83, 50.09], [-13.25, -1.84, 49.42], [-13.89, 0.6, 48.31], [-14.56, 3.15, 46.84], [-0.4, 3.01, 46.33], [-1.02, 5.37, 45.3], [-13.31, -1.59, 43.98], [-13.92, 0.76, 42.96], [-14.93, -3.12, 42.45], [-0.44, 3.17, 40.98], [-1.06, 5.57, 39.85], [-13.45, -1.11, 39.21], [-14.09, 1.31, 38.07], [-14.84, -3.59, 36.74], [-0.58, 3.75, 36.1], [-1.25, 6.13, 35.24]], "relaxed_positions_A": [[-10.83, 1.25, 7.36], [-12.99, 0.01, 9.03], [-13.0, 2.5, 11.01], [-10.83, 1.25, 12.88], [-13.0, 0.0, 14.76], [-13.0, 2.5, 16.74], [-10.83, 1.25, 18.4], [-13.0, 0.0, 21.47], [-13.0, 2.5, 23.13], [-10.83, 1.25, 25.11], [-13.0, 0.0, 26.99], [-13.0, 2.49, 28.87], [-10.84, 1.21, 30.85], [-10.82, 3.75, 32.45], [-6.5, 1.25, 7.36], [-8.66, 0.01, 9.03], [-8.67, 2.5, 11.01], [-6.5, 1.25, 12.88], [-8.67, 0.0, 14.76], [-8.67, 2.5, 16.74], [-6.5, 1.25, 18.4], [-8.67, 0.0, 21.47], [-8.67, 2.5, 23.13], [-6.5, 1.25, 25.11], [-8.67, 0.0, 26.99], [-8.66, 2.49, 28.86], [-6.52, 1.23, 30.86], [-6.51, 3.75, 32.51], [-8.66, 5.01, 7.36], [-10.83, 3.76, 9.03], [-10.83, -1.25, 11.01], [-8.67, 5.0, 12.88], [-10.83, 3.75, 14.76], [-10.83, -1.25, 16.74], [-8.67, 5.0, 18.4], [-10.83, 3.75, 21.47], [-10.83, -1.25, 23.13], [-8.67, 5.0, 25.11], [-10.83, 3.75, 26.99], [-10.82, -1.25, 28.85], [-8.65, 5.01, 30.84], [-8.67, -0.03, 32.55], [-2.16, 1.25, 7.36], [-4.33, 0.01, 9.03], [-4.33, 2.5, 11.01], [-2.17, 1.25, 12.88], [-4.33, 0.0, 14.76], [-4.33, 2.5, 16.74], [-2.17, 1.25, 18.4], [-4.33, 0.0, 21.47], [-4.33, 2.5, 23.13], [-2.17, 1.25, 25.11], [-4.33, 0.0, 26.99], [-4.34, 2.5, 28.88], [-2.2, 1.28, 30.84], [-2.19, 3.79, 32.54], [-4.33, 5.01, 7.36], [-6.5, 3.76, 9.03], [-6.5, -1.25, 11.01], [-4.33, 5.0, 12.88], [-6.5, 3.75, 14.76], [-6.5, -1.25, 16.74], [-4.33, 5.0, 18.4], [-6.5, 3.75, 21.47], [-6.5, -1.25, 23.13], [-4.33, 5.0, 25.11], [-6.5, 3.75, 26.99], [-6.49, -1.24, 28.87], [-4.33, 5.03, 30.87], [-4.33, 0.03, 32.53], [-13.0, -2.5, 7.36], [-15.16, -3.75, 9.03], [-0.0, 2.5, 11.01], [-13.0, -2.5, 12.88], [-15.17, -3.75, 14.76], [0.0, 2.5, 16.74], [-13.0, -2.5, 18.4], [-15.17, -3.75, 21.47], [-15.17, -1.25, 23.13], [-13.0, -2.5, 25.11], [0.0, 0.0, 26.99], [-15.17, -1.24, 28.87], [-13.02, -2.48, 30.81], [-13.01, -0.01, 32.53], [-15.16, 1.25, 7.36], [-2.16, 3.76, 9.03], [-2.17, 6.26, 11.01], [-15.17, 1.25, 12.88], [-2.17, 3.75, 14.76], [-2.17, 6.25, 16.74], [0.0, 5.0, 18.4], [-2.17, 3.75, 21.47], [-2.17, 6.25, 23.13], [0.0, 5.0, 25.11], [-2.17, 3.75, 26.99], [-2.17, 6.27, 28.89], [-15.17, 1.26, 30.87], [-15.13, -3.69, 32.48], [-5.31, -1.26, 64.28], [-2.12, 2.05, 63.39], [-3.15, 5.65, 62.82], [-3.84, 0.78, 61.41], [-4.46, 3.19, 60.28], [-1.69, 0.26, 59.62], [-2.32, 2.68, 58.49], [-2.99, 5.22, 57.02], [-4.0, 1.34, 56.51], [-4.62, 3.7, 55.49], [-1.74, 0.49, 54.16], [-2.35, 2.84, 53.14], [-3.36, 6.46, 52.63], [-4.04, 1.5, 51.16], [-4.67, 3.94, 50.05], [-1.89, 1.02, 49.38], [-2.53, 3.46, 48.27], [-3.2, 6.0, 46.8], [-4.21, 2.12, 46.29], [-4.83, 4.47, 45.27], [-1.95, 1.26, 43.95], [-2.56, 3.62, 42.92], [-3.57, -0.27, 42.42], [-4.25, 2.27, 40.94], [-4.85, 4.67, 39.78], [-2.09, 1.71, 39.23], [-2.71, 4.07, 38.05], [-3.41, -0.81, 36.78], [-4.39, 2.79, 36.05], [-4.98, 5.2, 35.22], [-9.1, -2.2, 64.28], [-5.91, 1.11, 63.39], [-6.94, 4.72, 62.82], [-7.63, -0.16, 61.41], [-8.25, 2.25, 60.28], [-5.48, -0.68, 59.62], [-6.11, 1.74, 58.49], [-6.78, 4.29, 57.02], [-7.79, 0.4, 56.51], [-8.41, 2.76, 55.49], [-5.53, -0.45, 54.16], [-6.14, 1.9, 53.14], [-7.15, 5.52, 52.63], [-7.83, 0.56, 51.16], [-8.46, 3.0, 50.05], [-5.69, 0.08, 49.38], [-6.32, 2.52, 48.27], [-6.99, 5.06, 46.8], [-8.0, 1.18, 46.29], [-8.62, 3.53, 45.27], [-5.74, 0.33, 43.95], [-6.35, 2.68, 42.92], [-7.36, -1.21, 42.42], [-8.04, 1.34, 40.94], [-8.63, 3.75, 39.8], [-5.89, 0.81, 39.2], [-6.51, 3.18, 38.03], [-7.15, -1.69, 36.68], [-8.2, 1.93, 36.01], [-8.8, 4.33, 35.18], [-12.89, -3.13, 64.28], [-9.7, 0.17, 63.39], [-10.73, 3.78, 62.82], [-11.42, -1.1, 61.41], [-12.04, 1.31, 60.28], [-9.27, -1.62, 59.62], [-9.9, 0.8, 58.49], [-10.57, 3.35, 57.02], [-11.59, -0.54, 56.51], [-12.2, 1.82, 55.49], [-9.32, -1.39, 54.16], [-9.93, 0.97, 53.14], [-10.95, 4.58, 52.63], [-11.62, -0.38, 51.16], [-12.25, 2.06, 50.05], [-9.48, -0.86, 49.38], [-10.11, 1.58, 48.27], [-10.78, 4.13, 46.8], [-11.79, 0.24, 46.29], [-12.41, 2.6, 45.27], [-9.53, -0.61, 43.95], [-10.14, 1.74, 42.92], [-11.15, -2.15, 42.42], [-11.83, 0.4, 40.94], [-12.44, 2.8, 39.8], [-9.68, -0.12, 39.18], [-10.3, 2.27, 38.03], [-10.98, -2.6, 36.67], [-11.97, 1.0, 36.06], [-12.65, 3.38, 35.23], [-1.52, -0.32, 64.28], [-13.5, -0.77, 63.39], [-14.52, 2.84, 62.82], [-0.04, 1.72, 61.41], [-0.66, 4.12, 60.28], [-13.06, -2.56, 59.62], [-13.69, -0.13, 58.49], [-14.36, 2.41, 57.02], [-0.21, 2.28, 56.51], [-0.83, 4.63, 55.49], [-13.11, -2.33, 54.16], [-13.72, 0.03, 53.14], [-14.74, 3.64, 52.63], [-0.25, 2.43, 51.16], [-0.88, 4.87, 50.05], [-13.27, -1.8, 49.38], [-13.9, 0.64, 48.27], [-14.57, 3.19, 46.8], [-0.42, 3.06, 46.29], [-1.03, 5.41, 45.27], [-13.32, -1.55, 43.95], [-13.93, 0.81, 42.92], [-14.95, -3.08, 42.42], [-0.46, 3.21, 40.94], [-1.07, 5.6, 39.79], [-13.46, -1.09, 39.21], [-14.09, 1.29, 38.05], [-14.82, -3.6, 36.77], [-0.58, 3.74, 36.08], [-1.26, 6.13, 35.27]], "largest_force_eV_per_A": 0.053}, "run_times": ["structure search with the learned potential PET-MAD and D3 (218 atoms): 310 s on 16 vCPUs (Intel Xeon).", "r²SCAN+rVV10 potentials and edges of a bulk crystal in our DFT code, 2 runs (7 to 10 atoms): 6 s each on 16 vCPUs (AMD EPYC).", "HSE06 band edges of a bulk crystal in our DFT code, 2 runs (7 to 10 atoms): 11 to 19 s each on 16 vCPUs (AMD EPYC).", "r²SCAN+rVV10 relaxation of a slab in our DFT code, 3 runs (98 to 218 atoms): 66 to 723 s each on 16 vCPUs (AMD EPYC).", "r²SCAN+rVV10 single point of a slab in our DFT code (218 atoms): 639 s on 60 vCPUs (Intel Xeon).", "r²SCAN+rVV10 single point of a slab in our DFT code, 2 runs (98 to 120 atoms): 157 to 259 s each on 16 vCPUs (AMD EPYC, Intel Xeon)."]}